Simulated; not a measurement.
{"formula": "Lu2HfIr3", "space_group": "P4/mmm", "property": "Bader charges", "method": {"name": "r²SCAN, with Bader's analysis of the density", "program": "our DFT code", "known_error": "In our tests on over 100 crystals, our DFT code's and VASP's mean charges of an element differed by 0.01 e in the median, and by about 0.3 e at most, in perchlorates, where our DFT code's match a calculation with all the electrons."}, "notes": ["A Bader charge is not an oxidation state: in a salt it's usually smaller, and in an alloy it also counts how the atoms share the space.", "Our own script averages the atoms' charges, and gives any maximum of the density on a bond between two like atoms of a non-metal or metalloid to those atoms.", "Electrons between the atoms, as in an electride, count as an atom's unless the density has a maximum there.", "The values leave out spin–orbit coupling."], "values": {"mean_charges_e": {"Lu": 1.63, "Hf": 1.83, "Ir": -1.7}, "mean_basin_volumes_Å3": {"Lu": 13.1, "Hf": 11.9, "Ir": 23.8}}, "structure": {"cell": {"a": 3.226, "c": 10.524}, "sites": [["Lu", "2g", 0, 0, 0.333], ["Hf", "1a", 0, 0, 0], ["Ir", "1d", 0.5, 0.5, 0.5], ["Ir", "2h", 0.5, 0.5, 0.1516]], "relaxed_in": "r²SCAN", "starting_structure": "a guess, made by putting other elements into another crystal's structure, and relaxing or resizing it with learned potentials"}, "ground_state": {"method": "r²SCAN", "program": "our DFT code", "energy_above_hull_meV_per_atom": 2, "magnetic_order": "none"}, "run_times": {"this_property": ["Our DFT code, r²SCAN single point with Bader charges (6 atoms, 768 k-points): 30 s on 4 vCPUs (Intel Xeon)."]}}